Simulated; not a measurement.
{"series": "Core-level shifts of O in zinc-blende GaP", "what_changes": "its site, its partner and the charge", "about": "These values are gathered from the members' own records, and the series may have further members that aren't given here. A pair of members is compared in the methods that have both. The methods disagree on it if two put it in opposite orders, each by more than any stated margin, and it's otherwise too close to tell if one is within that margin. Signs are counted likewise. A percentage is null where the mean size is within the margin. Agreement between methods doesn't show that they're right.", "quantities": [{"quantity": "its O 1s shift, against the line of O_P(+1) in the same crystal, in eV", "methods_and_checks": ["Each is a ΔSCF shift in VASP, with a whole core hole, on r²SCAN's structure in a cell of 216 sites, and is positive for a higher binding energy. A small v is a vacancy. This method missed its lab check: r²SCAN's shifts of hosts' atoms were a mean 56% off those measured for the same bonds at surfaces, at interfaces and in films, mostly too large at charged defects and too small at neutral ones, and its shifts of guests were 89% off. That of Si–H in silicon had the wrong sign, and no metal's line was checked. With one k-point, atoms that should be alike beside a deep defect in silicon can differ in their places and shifts, and the most shifted of them is the one given. This host has shown the same error."], "members": [{"member": "Cd_Ga–O_P(-2)", "note": "The O has 2 Ga at 1.87 Å and 1 Cd at 2.32 Å.", "r²SCAN": -2.11, "HSE06": -2.17, "PBEsol": -1.94}, {"member": "Cd_Ga–O_P(0)", "note": "The O has 3 Ga at 2.06 Å and 1 Cd at 2.59 Å.", "r²SCAN": -0.12, "HSE06": -0.12, "PBEsol": -0.11}, {"member": "Mg_Ga–O_P(-2)", "note": "The O has 2 Ga at 1.90 Å and 1 Mg at 1.98 Å.", "r²SCAN": -1.72, "HSE06": -1.78, "PBEsol": -1.59}, {"member": "Mg_Ga–O_P(0)", "note": "The O has 1 Mg at 2.10 Å and 3 Ga at 2.13 to 2.14 Å.", "r²SCAN": 0.1, "HSE06": 0.1, "PBEsol": 0.08}, {"member": "N_P–O_P(+1)", "note": "The O has 3 Ga at 2.01 Å.", "r²SCAN": -0.04, "HSE06": -0.04, "PBEsol": -0.03}, {"member": "N_P–O_P(-1)", "note": "The O has 3 Ga at 1.93 to 2.02 Å.", "r²SCAN": -1.08, "HSE06": -1.11, "PBEsol": -0.99}, {"member": "O_P(-1)", "note": "The O has 3 Ga at 1.93 to 2.07 Å.", "r²SCAN": -1.28, "HSE06": -1.32, "PBEsol": -1.17}, {"member": "O_P–H_i(+2)", "note": "The O has 1 H at 0.98 Å and 2 Ga at 2.06 Å.", "r²SCAN": 1.68, "HSE06": 1.72, "PBEsol": 1.52}, {"member": "O_P–H_i(0)", "note": "The O has 3 Ga at 1.98 to 1.99 Å.", "r²SCAN": -0.64, "HSE06": -0.64, "PBEsol": -0.56}, {"member": "O_P–O_P(+2)", "note": "The O has 3 Ga at 1.98 to 2.03 Å.", "r²SCAN": 0.26, "HSE06": 0.26, "PBEsol": 0.25}, {"member": "O_P–O_P(-2), its first O", "note": "The O has 3 Ga at 1.94 to 1.99 Å.", "r²SCAN": -0.98, "HSE06": -1.01, "PBEsol": -0.93}, {"member": "O_P–O_P(-2), its second O", "note": "The O has 3 Ga at 1.88 to 2.01 Å.", "r²SCAN": -2.08, "HSE06": -2.13, "PBEsol": -1.9}, {"member": "O_P–Si_Ga(0)", "note": "The O has 1 Si at 1.62 Å and 1 Ga at 1.97 Å.", "r²SCAN": -0.51, "HSE06": -0.55, "PBEsol": -0.46}, {"member": "O_P–Zn_Ga(0)", "note": "The O has 3 Ga at 2.01 Å.", "r²SCAN": -0.25, "HSE06": -0.26, "PBEsol": -0.25}, {"member": "O_P–v_Ga(-2)", "note": "The O has 3 Ga at 1.99 Å.", "r²SCAN": -0.81, "HSE06": -0.82, "PBEsol": -0.77}], "agreement": {"margin": 0.1, "all methods": {"on_each_member's_sign": {"agree": 13, "disagree": 0, "too_close_to_tell": 2}, "on_each_pair's_order": {"agree": 101, "disagree": 0, "too_close_to_tell": 4}}, "HSE06 against r²SCAN": {"on_each_member's_sign": {"agree": 13, "disagree": 0, "too_close_to_tell": 2}, "on_each_pair's_order": {"agree": 101, "disagree": 0, "too_close_to_tell": 4}, "mean_difference": -0.0193, "mean_absolute_difference_as_percent_of_the_mean_size": 2.7, "mean_absolute_difference_in_changes_between_members_as_percent_of_their_mean_size": 2.8}, "PBEsol against r²SCAN": {"on_each_member's_sign": {"agree": 13, "disagree": 0, "too_close_to_tell": 2}, "on_each_pair's_order": {"agree": 101, "disagree": 0, "too_close_to_tell": 4}, "mean_difference": 0.0487, "mean_absolute_difference_as_percent_of_the_mean_size": 8.1, "mean_absolute_difference_in_changes_between_members_as_percent_of_their_mean_size": 8.5}}}]}